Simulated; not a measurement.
{"formula": "La2Pd6Si", "space_group": "R-3m", "property": "Bader charges", "method": {"name": "r²SCAN, with Bader's analysis of the density", "program": "our DFT code", "known_error": "In our tests on over 100 crystals, our DFT code's and VASP's mean charges of an element differed by 0.01 e in the median, and by about 0.3 e at most, in perchlorates, where our DFT code's match a calculation with all the electrons."}, "notes": ["A Bader charge is not an oxidation state: in a salt it's usually smaller, and in an alloy it also counts how the atoms share the space.", "Our own script averages the atoms' charges, and gives any maximum of the density on a bond between two like atoms of a non-metal or metalloid to those atoms.", "Electrons between the atoms, as in an electride, count as an atom's unless the density has a maximum there."], "caution": "The crystal's structure or ground state is in some doubt; see the notes after the results.", "structure": {"cell": {"a": 5.809, "c": 17.262}, "sites": [["La", "6c", 0, 0, 0.2656], ["Pd", "18h", 0.1633, 0.8367, 0.5664], ["Si", "3a", 0, 0, 0]], "relaxed_in": "r²SCAN", "starting_structure": "a guess, made by putting other elements into another crystal's structure, and relaxing or resizing it with learned potentials"}, "values": {"mean_charges_e": {"La": 1.59, "Pd": -0.63, "Si": 0.62}, "mean_basin_volumes_Å3": {"La": 19.8, "Pd": 19.4, "Si": 12.4}}, "ground_state": {"method": "r²SCAN", "program": "our DFT code", "energy_above_hull_meV_per_atom": 0, "magnetic_order": "none"}, "notes_on_the_results": {"notes": ["The remaining notes are on the crystal's structure and ground state.", "Learned potentials relaxed some other structures of this formula and put them higher, and DFT didn't calculate them, so one may still be lower."]}, "run_times": {"this_property": ["Our DFT code, r²SCAN single point with Bader charges (9 atoms, 675 k-points): 32 s on 4 vCPUs (AMD EPYC)."]}}